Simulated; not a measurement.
{"formula": "Nb4CoNi", "space_group": "I422", "property": "plasma frequency and Fermi velocity", "method": {"name": "r²SCAN", "program": "The DFT code and BoltzTraP2 26.3.1", "known_error": "In our tests on 28 metals, its plasma frequencies missed the measured ones by 13% in the median and were mostly too high, most of all in the magnets Fe and FeSn, at 1.7 and 2.6 times the measured."}, "notes": ["BoltzTraP2 interpolated the bands from 511 irreducible k-points. The sums over the Fermi surface are at 300 K, without spin–orbit coupling. The plasma frequency is Drude's, unscreened. All electrons are taken to have one mean free path λ, which isn't calculated. Correlations that make electrons heavier are left out."], "structure": {"cell": {"a": 6.141, "c": 4.926}, "sites": [["Nb", "8j", 0.1591, 0.6591, 0.25], ["Co", "2a", 0, 0, 0], ["Ni", "2b", 0, 0, 0.5]], "relaxed_in": "r²SCAN", "starting_structure": "a guess, made by putting other elements into another crystal's structure, and relaxing or resizing it with learned potentials"}, "values": {"plasma_frequency_eV": 3.37, "rms_fermi_velocity_1e5_m_per_s": 2.6, "resistivity_times_mean_free_path_1e-16_ohm_m2": 12.2, "lowest_plasma_frequency_eV": 3.34, "highest_plasma_frequency_eV": 3.43, "resistivity_times_mean_free_path_along_best_axis_1e-16_ohm_m2": 12.1, "resistivity_times_mean_free_path_along_worst_axis_1e-16_ohm_m2": 12.3}, "ground_state": {"method": "r²SCAN", "program": "dft", "energy_above_hull_meV_per_atom": 0, "magnetic_order": "none"}, "notes_on_the_results": {"notes": ["The plasma frequency is 3.34 eV in the ab plane and 3.43 along c, with a root mean square of 3.37. On their own k-mesh, these sums have 1.00 states per eV and atom at the Fermi level.", "The resistivity times λ is 12.3 × 10⁻¹⁶ Ω m² in the ab plane and 12.1 along c, with a harmonic mean of 12.2."]}, "run_times": {"this_property": ["r²SCAN single point with band energies, 4 runs (6 atoms, 8×8×8 k-mesh): from 14 s (bands at 84 k-points) to 40 s (bands at 320 k-points) on 4 vCPUs (AMD EPYC), summing to 1.9 min.", "r²SCAN single point with band energies (6 atoms, 8×8×8 k-mesh, bands at 511 k-points): 7 s on 16 vCPUs (AMD EPYC).", "BoltzTraP2, band interpolation and Boltzmann transport, 3 runs (6 atoms, 6 bands): from 4 s (84 irreducible k-points) to 6 s (511 irreducible k-points) on 4 vCPUs (AMD EPYC), summing to 14 s.", "Together these used 10 vCPU-minutes."]}}